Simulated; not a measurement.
{"material": "perovskite SrZrO₃ with 2 Sn for Zr in 8 formula units, with its cations in a quasi-random order, stress-free", "wanted": "its energy against competing phases", "series": ["perovskite SrMO₃ with 2 Sn for M in 8 formula units, with its cations in a quasi-random order, stress-free: M changes", "perovskite SrZrO₃ with 2 M for Zr in 8 formula units, with its cations in a quasi-random order, stress-free: M changes", "perovskite SrZrO₃ with n times 1 Sn for Zr, with its cations in a quasi-random order, stress-free: the share changes", "perovskite AZrO₃ with 2 Sn for Zr in 8 formula units, with its cations in a quasi-random order, stress-free: A changes"], "method": "Plane-wave PAW DFT in VASP 6.6.1 (a patched build, r10), at 0 K and without spin, in a neutral periodic cell, Sr₈Zr₆Sn₂O₂₄. It has a cutoff of 600 eV, mostly the GW potentials, a correction for Pulay stress, and 8 k-points, moved a quarter of a step off Γ. Its cations' order is the one in that cell whose pair correlations are nearest to a random alloy's. The learned potential PET-MAD searched for distortions from 34 shaken starts, and PBEsol relaxed its lowest 2 minima and went on from the lowest. As the cell repeats, its added Sn atoms form endless rows of sites under 4 Å apart. Each functional relaxed the atoms and the lattice itself, and went on downhill wherever a vibration at Γ was unstable, alone or with a strain, whose stiffness was taken from the learned potential. So only distortions with this cell's period were tried. Each other phase has its own search and relaxations, in a cell and on a k-mesh of its own. HSE06's energies are for the r²SCAN+rVV10 structures, as PBEsol's on a fine k-mesh plus the hybrid's change from it on a coarse one.", "definitions": "A formula unit is that of the undoped host, SrZrO₃, with its share of any added or missing atoms. Energies have no zero-point or thermal part, and no surfaces. A cell's framework is the bonds of the cations on Zr's sites, up to 1.3 times each one's mean length. The cell counts as its phase while it keeps most of the ideal framework's bonds, gains few others, and keeps roughly its shape, so it may be tilted, distorted, or rebuilt around a dopant. Coordinations are Hoppe's effective ones. Other compounds of these elements, which weren't tried, may lie lower.", "known_errors": ["These energies have no check against measurements for such oxides.", "In four cases, finer k-meshes moved these energies by up to 1.5 meV per formula unit (6% of that difference), and HSE06's by up to 4 meV (1% of that one).", "A doped cell is one arrangement, and not an average over them. So the arrangement, and the cell's shape, can decide the sign of a change, and of a trend with the share.", "The learned potential slightly favours polar forms. Of the first 135 cells that were searched again from another seed, two ended lower, by 1 and 4 meV per formula unit. "], "a_formula_unit_could_split_into": {"perovskite SrZrO₃": 0.75, "perovskite SrSnO₃": 0.25}, "its energy over the compounds into which it could split, in meV per formula unit": {"r²SCAN+rVV10": -24.9, "PBEsol": -29.4, "LDA": -29.8, "HSE06": -24.0, "methods_agree_on_the_sign": "yes"}, "each_phase_in_r²SCAN+rVV10": {"perovskite": {"space_group": "P2_1/m", "a_b_c_A": [4.085, 4.086, 4.083], "volume_per_formula_unit_A3": 68.16, "mean_bond_A_and_coordination": {"Sr": [2.678, 8.0], "Sn": [2.067, 6.0], "Zr": [2.092, 6.0]}, "framework's_bonds": {"ideal": 48, "lost": 0, "new": 0}, "largest_shift_from_an_ideal_site_A": 0.48, "HSE06_gap_eV": 5.36}, "perovskite SrZrO₃": {"space_group": "Pnma", "a_b_c_A": [4.103, 4.103, 4.095], "volume_per_formula_unit_A3": 68.93, "mean_bond_A_and_coordination": {"Sr": [2.671, 7.8], "Zr": [2.097, 6.0]}, "framework's_bonds": {"ideal": 24, "lost": 0, "new": 0}, "largest_shift_from_an_ideal_site_A": 0.45, "HSE06_gap_eV": 5.35}, "perovskite SrSnO₃": {"space_group": "Pnma", "a_b_c_A": [4.039, 4.039, 4.034], "volume_per_formula_unit_A3": 65.81, "mean_bond_A_and_coordination": {"Sr": [2.672, 8.4], "Sn": [2.057, 6.0]}, "framework's_bonds": {"ideal": 24, "lost": 0, "new": 0}, "largest_shift_from_an_ideal_site_A": 0.4, "HSE06_gap_eV": 3.63}}, "run_times": ["a search with the learned potential PET-MAD, 3 runs (20 to 40 atoms): 63 to 118 s each on 16 vCPUs (AMD EPYC, Intel Xeon).", "PBEsol relaxation in VASP, 3 runs (40 atoms): 300 to 491 s each on 32 vCPUs (AMD EPYC, Intel Xeon).", "PBEsol forces on displaced atoms in VASP, 5 runs (40 atoms): 1,187 to 1,931 s each on 32 vCPUs (AMD EPYC, Intel Xeon).", "r²SCAN+rVV10 relaxation in VASP (40 atoms): 1,217 s on 32 vCPUs (AMD EPYC).", "PBEsol permittivity and Born charges by perturbation theory in VASP, 2 runs (40 atoms): 2,301 to 7,490 s each on 32 vCPUs (AMD EPYC, Intel Xeon).", "r²SCAN+rVV10 forces on displaced atoms in VASP, 3 runs (40 atoms): 1,181 to 1,259 s each on 32 vCPUs (AMD EPYC).", "r²SCAN+rVV10 relaxation under constant forces in VASP (40 atoms): 1,215 s on 32 vCPUs (AMD EPYC).", "r²SCAN+rVV10 levels on a fine mesh in VASP (40 atoms): 682 s on 32 vCPUs (Intel Xeon).", "PBEsol relaxation under constant forces in VASP (40 atoms): 338 s on 32 vCPUs (AMD EPYC).", "PBEsol levels on a fine mesh in VASP, 2 runs (40 atoms): 445 to 782 s each on 32 vCPUs (AMD EPYC, Intel Xeon).", "LDA relaxation in VASP (40 atoms): 349 s on 32 vCPUs (AMD EPYC).", "LDA forces on displaced atoms in VASP, 2 runs (40 atoms): 397 to 1,072 s each on 32 vCPUs (AMD EPYC, Intel Xeon).", "LDA permittivity and Born charges by perturbation theory in VASP (40 atoms): 2,872 s on 32 vCPUs (AMD EPYC).", "LDA relaxation under constant forces in VASP (40 atoms): 394 s on 32 vCPUs (AMD EPYC).", "LDA levels on a fine mesh in VASP (40 atoms): 578 s on 32 vCPUs (AMD EPYC).", "HSE06 single point in VASP, 3 runs (20 to 40 atoms): 479 to 1,354 s each on 32 vCPUs (AMD EPYC, Intel Xeon).", "dielectric-dependent hybrid single point in VASP (40 atoms): 919 s on 32 vCPUs (AMD EPYC).", "PBEsol relaxation in VASP, 4 runs (20 atoms): 110 to 254 s each on 16 vCPUs (AMD EPYC, Intel Xeon).", "PBEsol forces on displaced atoms in VASP, 4 runs (20 atoms): 511 to 1,072 s each on 16 vCPUs (AMD EPYC, Intel Xeon).", "r²SCAN+rVV10 relaxation in VASP, 2 runs (20 atoms): 648 to 877 s each on 16 vCPUs (AMD EPYC).", "PBEsol permittivity and Born charges by perturbation theory in VASP, 2 runs (20 atoms): 721 to 2,349 s each on 16 vCPUs (AMD EPYC).", "r²SCAN+rVV10 forces on displaced atoms in VASP, 5 runs (20 atoms): 715 to 982 s each on 16 vCPUs (AMD EPYC, Intel Xeon).", "LDA relaxation in VASP, 2 runs (20 atoms): 261 to 265 s each on 16 vCPUs (AMD EPYC).", "LDA forces on displaced atoms in VASP, 4 runs (20 atoms): 176 to 689 s each on 16 vCPUs (AMD EPYC).", "PBEsol levels on a fine mesh in VASP, 2 runs (20 atoms): 223 to 277 s each on 16 vCPUs (AMD EPYC)."]}